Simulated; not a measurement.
{"formula": "La7Ni2Ag", "space_group": "P4/mbm", "property": "Bader charges", "method": {"name": "r²SCAN, with Bader's analysis of the density", "program": "our DFT code", "known_error": "In our tests on over 100 crystals, our DFT code's and VASP's mean charges of an element differed by 0.01 e in the median, and by about 0.3 e at most, in perchlorates, where our DFT code's match a calculation with all the electrons."}, "notes": ["Sites are numbered by element in the order of the structure's list, and are given only where an element's atoms differ by 0.05 e or more.", "A Bader charge is not an oxidation state: in a salt it's usually smaller, and in an alloy it also counts how the atoms share the space.", "Our own script averages the atoms' charges, and gives any maximum of the density on a bond between two like atoms of a non-metal or metalloid to those atoms.", "Electrons between the atoms, as in an electride, count as an atom's unless the density has a maximum there."], "structure": {"cell": {"a": 12.471, "c": 3.805}, "sites": [["La", "2c", 0, 0.5, 0.5], ["La", "4g", 0.1761, 0.6761, 0], ["La", "8j", 0.0642, 0.2102, 0.5], ["Ni", "4g", 0.3714, 0.8714, 0], ["Ag", "2a", 0, 0, 0]], "relaxed_in": "r²SCAN", "starting_structure": "a guess, made by putting other elements into another crystal's structure, and relaxing or resizing it with learned potentials"}, "values": {"mean_charges_e": {"La": 0.68, "Ni": -1.63, "Ag": -1.51}, "charges_of_unlike_sites_e": {"La1": 0.73, "La2": 0.31, "La3": 0.85}, "mean_basin_volumes_Å3": {"La": 30.0, "Ni": 25.5, "Ag": 35.2}}, "ground_state": {"method": "r²SCAN", "program": "our DFT code", "energy_above_hull_meV_per_atom": 0, "magnetic_order": "none"}, "run_times": {"this_property": ["Our DFT code, r²SCAN single point with Bader charges (20 atoms, 144 k-points): 28 s on 16 vCPUs (AMD EPYC)."]}}